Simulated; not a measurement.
{"formula": "NaLiHgO2", "space_group": "P3m1", "property": "effective masses", "method": {"name": "r²SCAN without spin–orbit coupling or phonons, as the bare bands' conductivity masses, averaged over each edge's carriers at 300 K", "program": "The DFT code and BoltzTraP2 26.3.1"}, "notes": ["A carrier's mass is the harmonic mean over directions.", "The distance to the next band is the least at one k-point, among the states within 0.1 eV of the edge."], "caution": "Some of these results are doubtful; see the notes after them.", "structure": {"cell": {"a": 3.377, "c": 6.392}, "sites": [["Na", "1a", 0, 0, 0], ["Li", "1b", "1/3", "2/3", 0.2798], ["Hg", "1c", "2/3", "1/3", 0.6014], ["O", "1b", "1/3", "2/3", 0.8026], ["O", "1c", "2/3", "1/3", 0.2603]], "relaxed_in": "r²SCAN", "starting_structure": "a guess, made by putting other elements into a structure that a learned potential had relaxed, and scaling its cell"}, "values": {"electron_mass_mₑ": 0.22, "electron_masses_by_direction_mₑ": {"in the ab plane": 0.22, "along c": 0.21}, "electron_density_of_states_mass_mₑ": 0.2, "effective_density_of_conduction_states_at_300_K_per_cm3": 2.2e+18, "conduction_bottom_at": "Γ", "distance_to_the_next_conduction_band_eV": "over 5", "hole_mass_mₑ": 4.8, "hole_masses_by_direction_mₑ": {"in the ab plane": 3.9, "along c": 8.3}, "hole_density_of_states_mass_mₑ": 7.4, "effective_density_of_valence_states_at_300_K_per_cm3": 5e+20, "valence_top_at": "Γ", "distance_to_the_next_valence_band_eV": 0.0}, "ground_state": {"method": "r²SCAN", "program": "dft", "energy_above_hull_meV_per_atom": 165, "magnetic_order": "none"}, "notes_on_the_results": {"notes": ["Electrons, whose edge lies at Γ: 0.22 mₑ in the ab plane and 0.21 along c, with a harmonic mean of 0.22. Their density-of-states mass, with all bands and valleys, is 0.20 mₑ. At the edge's own wavevector, the next band lies 6.14 eV higher. Among the states within 0.1 eV of the edge, that vertical distance falls to about 5.93 eV.", "Two bands meet at the valence top, to within 5 meV.", "The gap of these bands, 0.54 eV, is well under HSE06's with spin–orbit coupling, 1.42, so a light band's mass is probably too light.", "The remaining notes are on the crystal's structure and ground state.", "Another structure of this formula, one from our own calculations in space group P4/nmm, lies 163 meV per atom below the crystal.", "At its size, the gap in r²SCAN is typically 20 to 40% too narrow, by our tests, and can be under half the real one."], "on_the_method": {"known_error": "We have no test on bands as narrow as its holes', whose masses depend strongly on the functional, and whose real carriers often hop as small polarons."}}, "run_times": {"this_property": ["r²SCAN single point with band energies, 5 runs (5 atoms, 405 k-points): from 9 s (bands at 107 k-points) to 16 s (bands at 320 k-points) on 4 vCPUs (Intel Xeon), summing to 62 s.", "BoltzTraP2, band interpolation and Boltzmann transport (5 atoms, 4 bands, 271 irreducible k-points): 13 s on 4 vCPUs (AMD EPYC).", "Together these used 5.0 vCPU-minutes."]}}